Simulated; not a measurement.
{"series": "Adsorption of SiH3Cl on bare oxides", "what_changes": "the oxide", "about": "These values are gathered from the members' own records, and the series may have further members that aren't given here. A pair of members is compared in the methods that have both. The methods disagree on it if two put it in opposite orders, each by more than any stated margin, and it's otherwise too close to tell if one is within that margin. Signs are counted likewise. A percentage is null where the mean size is within the margin. Agreement between methods doesn't show that they're right.", "quantities": [{"quantity": "adsorption energy, in eV", "methods_and_checks": ["Plane-wave PAW DFT, with one adsorbate in a periodic slab's cell. A learned potential proposed the poses, r²SCAN+rVV10 relaxed the best, and the other functionals took its lowest structure, which they relaxed again on metals and left as it was elsewhere, so another form may be lower in them. Each value is for the lowest structure found in which the adsorbate stays whole, counted from the clean slab and the free adsorbate, and is negative for binding. A member that reacted in every start, or in effect in its lowest structure, is missing. Reactions weren't searched for and no barrier was calculated, so a member with no remark on a lower product may be only metastable too. Members can also differ in their cell, as each one's coverage shows, and unlike surfaces in their slab's thickness and in how fully they're ended."], "members": [{"member": "bare α-Al₂O₃(0001)", "note": "0.7 per nm²; Si bonded to the surface's O at 1.69 Å, with 1 Si–Cl bond much stretched, with 1 Al–O bond of the slab opened; the search also met a lower product of a reaction, at -2.02 eV in r²SCAN+rVV10; its class is unchecked against measurements; its own record has a doubt", "r²SCAN+rVV10": -1.66, "rev-vdW-DF2": -1.49, "RPBE-D3": -1.46, "HSE06-D3": -1.75, "ωB97M-V": -1.59}, {"member": "bare anatase TiO₂(101)", "note": "0.9 per nm²; Cl bonded to the surface's Ti at 2.85 Å; the search also met a lower product of a reaction, at -1.23 eV in r²SCAN+rVV10; its class is unchecked against measurements", "r²SCAN+rVV10": -0.57, "rev-vdW-DF2": -0.46, "RPBE-D3": -0.48, "HSE06-D3": -0.65, "ωB97M-V": -0.6}, {"member": "bare monoclinic ZrO₂(-111)", "note": "0.8 per nm²; Si bonded to the surface's O at 1.68 Å; the search also met a lower product of a reaction, at -2.32 eV in r²SCAN+rVV10; its class is unchecked against measurements", "r²SCAN+rVV10": -1.07, "rev-vdW-DF2": -0.8, "RPBE-D3": -0.65, "HSE06-D3": -1.22, "ωB97M-V": -1.11}, {"member": "bare monoclinic HfO₂(-111)", "note": "0.8 per nm²; Cl bonded to the surface's Hf at 2.55 Å, with 1 Si–Cl bond much stretched; the search also met a lower product of a reaction, at -2.39 eV in r²SCAN+rVV10; its class is unchecked against measurements; its own record has a doubt", "r²SCAN+rVV10": -1.75, "rev-vdW-DF2": -1.33, "RPBE-D3": -1.04, "HSE06-D3": -1.93, "ωB97M-V": -1.74}], "agreement": {"margin": 0.05, "all methods": {"on_each_member's_sign": {"agree": 4, "disagree": 0}, "on_each_pair's_order": {"agree": 5, "disagree": 1}}, "rev-vdW-DF2 against r²SCAN+rVV10": {"on_each_member's_sign": {"agree": 4, "disagree": 0}, "on_each_pair's_order": {"agree": 5, "disagree": 1}, "mean_difference": 0.242, "mean_absolute_difference_as_percent_of_the_mean_size": 19.2, "mean_absolute_difference_in_changes_between_members_as_percent_of_their_mean_size": 24.9}, "RPBE-D3 against r²SCAN+rVV10": {"on_each_member's_sign": {"agree": 4, "disagree": 0}, "on_each_pair's_order": {"agree": 5, "disagree": 1}, "mean_difference": 0.355, "mean_absolute_difference_as_percent_of_the_mean_size": 28.1, "mean_absolute_difference_in_changes_between_members_as_percent_of_their_mean_size": 50.4}, "HSE06-D3 against r²SCAN+rVV10": {"on_each_member's_sign": {"agree": 4, "disagree": 0}, "on_each_pair's_order": {"agree": 6, "disagree": 0}, "mean_difference": -0.125, "mean_absolute_difference_as_percent_of_the_mean_size": 9.9, "mean_absolute_difference_in_changes_between_members_as_percent_of_their_mean_size": 8.7}, "ωB97M-V against r²SCAN+rVV10": {"on_each_member's_sign": {"agree": 4, "disagree": 0}, "on_each_pair's_order": {"agree": 6, "disagree": 0}, "mean_difference": 0.0025, "mean_absolute_difference_as_percent_of_the_mean_size": 3.0, "mean_absolute_difference_in_changes_between_members_as_percent_of_their_mean_size": 9.0}}}]}